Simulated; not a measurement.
{"formula": "FrCuPaS3", "space_group": "Cmcm", "property": "orbital make-up of the electronic states", "method": {"name": "r²SCAN+rVV10, with Löwdin's projections of the states", "program": "our DFT code", "known_error": "In our tests on 61 crystals, our DFT code and VASP agreed within 0.05 eV on a centre and 1 point on a share nine times in ten, but another choice of orbitals often changes a share by 10 to 60% of itself, and typically moves a centre by 0.1 eV, or by 0.3 for an early metal's d and 0.7 for a metal's p."}, "notes": ["Our DFT code projects the states on free atoms' orbitals, made orthogonal by Löwdin's method, and our own script averages over energy, so counts and shares are approximate.", "A shell's centre is the mean energy of the middle 80% of its filled states, over all its element's atoms, and its marks are the means around their 10% and 90% points. Its count includes its share of the bonds, so a formally empty shell has one too.", "Energies are from the valence-band top, and states are counted down to −12 eV, or −17 for Pa 6d and S 3p. A shell may have gaps between its marks, so its centre is a mean and needn't be a level. Weight in a distant band can pull a mark far out, and the centre too.", "In reality the 5f states of Pa are much changed by spin–orbit coupling and by correlation, which are left out, so their figures are only a rough guide.", "The shares of the highest filled and the lowest empty state are means over any states that are degenerate with them. Those within 0.3 eV can differ, since a flatter band nearby can outweigh that state.", "The rest of the states lies in shells that aren't named, such as most elements' outer s, or in no orbital, as between the atoms. Most metals' empty p shells aren't projected on, so their neighbours' counts and shares take in part of that weight.", "The d shell of Pa is wide enough to take in part of the neighbours' states, so its weight in the filled states can be too high.", "The remaining notes are on the crystal's structure and ground state.", "Nearly all the compounds of Fr from which the hull is built are copies of like elements' compounds, so a missing competing phase is likelier than usual.", "Few compounds of Pa have been made, so a missing competing phase is likelier than usual.", "A partly filled 5f shell has several states in r²SCAN, and a calculation can end in one that is up to 0.1 eV per atom above the lowest, with another gap and another ranking of the magnetic orders.", "r²SCAN puts the filled 5f levels of protactinium too high and the empty ones too low, so the real gap may be much wider than r²SCAN's.", "With spin–orbit coupling a gap in r²SCAN+rVV10 is usually too narrow, so it needn't be nearer the real one than the gap without.", "r²SCAN+rVV10 can choose the wrong magnetic order, or give one to a crystal that really has none."], "caution": "The crystal's structure or ground state is in some doubt; see the notes after the results.", "structure": {"cell": {"a": 4.044, "b": 15.476, "c": 10.437}, "sites": [["Fr", "4c", 0, 0.2604, 0.25], ["Cu", "4c", 0, 0.5346, 0.25], ["Pa", "4a", 0, 0, 0], ["S", "4c", 0, 0.9497, 0.25], ["S", "8f", 0, 0.3871, 0.5614]], "relaxed_in": "r²SCAN+rVV10", "starting_structure": "a guess, made by putting other elements into another crystal's structure, with its cell estimated from like compounds, by learned potentials and a fit to DFT's volumes"}, "values": {"filled_shells": {"Cu 3d": {"electrons_per_atom": 9.7, "centre_eV": -3.04, "lower_mark_eV": -4.6, "upper_mark_eV": -1.9}, "Pa 6d": {"electrons_per_atom": 2.5, "centre_eV": null, "lower_mark_eV": null, "upper_mark_eV": -2.6}, "Pa 5f": {"electrons_per_atom": 1.9, "centre_eV": -1.28, "lower_mark_eV": -4.2, "upper_mark_eV": 0.0}, "S 3p": {"electrons_per_atom": 4.7, "centre_eV": -4.01, "lower_mark_eV": -5.5, "upper_mark_eV": -2.1}}, "shares_within_0.3_eV_of_the_valence_band_top_percent": {"Pa 5f": 96, "Cu 3d": 2, "S 3p": 1, "the rest": 1}, "shares_within_0.3_eV_of_the_conduction_band_bottom_percent": {"Pa 5f": 70, "Pa 6d": 15, "S 3p": 5, "Cu 3d": 1, "the rest": 9}, "shares_of_the_highest_filled_state_percent": {"Pa 5f": 96, "Cu 3d": 2, "S 3p": 1}, "shares_of_the_lowest_empty_state_percent": {"Pa 5f": 72, "Pa 6d": 17, "S 3p": 4, "Cu 3d": 1, "the rest": 6}}, "ground_state": {"method": "r²SCAN+rVV10", "program": "our DFT code", "energy_above_hull_meV_per_atom": 0, "magnetic_order": "antiferromagnetic"}, "notes_on_the_results": {"notes": ["Part of Pa 6d lies far down, among the s bands, which pull its lower mark down to −13.8 eV, and can pull its centre too, which comes out at −5.86 eV, so neither is given as a value.", "The remaining notes are on the crystal's structure and ground state.", "The ground state's moments on protactinium are the spins alone, without the orbital moments that spin–orbit coupling brings. The real moments on protactinium, and their order, may be quite different, or they may vanish.", "The ground state's band edges weren't searched for again with spin–orbit coupling, so its gap with that may be too wide."]}, "run_times": {"this_property": ["Our DFT code, r²SCAN+rVV10 single point with density of states (24 atoms, 48 k-points, 294-point k-mesh for the density of states, spin-polarised): 10 min on 16 vCPUs (Intel Xeon)."]}}